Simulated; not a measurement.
{"formula": "Sr4V2O9", "space_group": "P-3c1", "property": "phonon spectrum", "method": {"name": "harmonic phonons by finite displacements in r²SCAN", "program": "Our DFT code for the forces and phonopy 4.13 for the interpolation, with our own scripts for the force constants and sums", "known_error": "In our tests of r²SCAN, 11 of 136 crystals with a measured structure had an imaginary mode, and in 7 crystals whose lowest mode was at 20i to 73i cm⁻¹, VASP's lay within 9 cm⁻¹ of it."}, "notes": ["The force constants are from frozen waves at 4 distinct wavevectors, on a superlattice that is at least 11 Å across.", "The LO–TO splitting is from Born charges and ε∞ found by perturbation theory in our DFT code with r²SCAN.", "The zone's boundary is listed only where a wave doubles the cell.", "The dispersion's lines are in the reciprocal axes of the conventional cell, and run from Γ up to the wave that doubles the primitive cell. A point with * is interpolated, which is least sure for the lowest branches, and can make a real mode imaginary. At ζ = 0 the longitudinal modes have their shift for that direction. A mode with * that lies below the lowest calculated one may be the interpolation's own error.", "A negative frequency is an imaginary one.", "The remaining notes are on the crystal's structure and ground state.", "In our tests on thirteen oxides of pentavalent V, the gap in r²SCAN was from 13% narrower than the measured one to 30% wider, and more often wider."], "caution": "Some of these results are doubtful; see the notes after them.", "structure": {"cell": {"a": 5.773, "c": 14.731}, "sites": [["Sr", "4d", "1/3", "2/3", 0.035], ["Sr", "4d", "1/3", "2/3", 0.2995], ["V", "4c", 0, 0, 0.1499], ["O", "6f", 0.243, 0, 0.25], ["O", "12g", 0.0472, 0.2957, 0.9062]], "relaxed_in": "r²SCAN", "starting_structure": "a guess, made by putting other elements into a known structure and scaling its cell"}, "values": {"has_imaginary_modes": true, "most_imaginary_frequency_cm-1": -86, "most_imaginary_at": "M", "highest_frequency_cm-1": 744, "optical_frequencies_at_gamma_cm-1": [-61, -61, -36, -36, 35, 54, 54, 58, 80, 80, 86, 110, 119, 121, 122, 122, 125, 125, 151, 152, 156, 156, 157, 157, 161, 174, 174, 203, 205, 205, 205, 205, 219, 219, 224, 224, 240, 251, 282, 291, 291, 300, 300, 308, 308, 318, 326, 326, 328, 337, 337, 372, 372, 383, 383, 393, 420, 420, 420, 420, 441, 441, 443, 443, 451, 460, 473, 518, 531, 531, 538, 538, 546, 546, 557, 557, 562, 562, 575, 575, 608, 623, 624, 673, 724, 740, 743], "frequencies_at_zone_boundary_cm-1": {"M": [-86, -72, -70, -70, -62, -55, 37, 53, 61, 70, 78, 79, 87, 96, 99, 106, 110, 117, 124, 130, 133, 133, 137, 139, 144, 158, 160, 165, 188, 190, 197, 198, 206, 210, 214, 221, 227, 229, 237, 238, 257, 257, 286, 295, 297, 301, 315, 315, 318, 321, 334, 335, 340, 357, 371, 378, 380, 387, 392, 423, 424, 425, 429, 429, 442, 444, 445, 453, 453, 454, 483, 485, 540, 542, 545, 559, 562, 574, 579, 579, 591, 592, 616, 647, 674, 675, 677, 725, 734, 735], "L": [-76, -76, -71, -71, -60, -60, 44, 44, 76, 76, 77, 77, 87, 87, 94, 94, 114, 114, 131, 131, 133, 133, 139, 139, 150, 150, 162, 162, 188, 188, 200, 200, 208, 208, 215, 215, 226, 226, 238, 238, 258, 258, 290, 290, 299, 299, 315, 315, 320, 320, 337, 337, 346, 346, 376, 376, 389, 389, 400, 400, 424, 424, 431, 431, 443, 443, 451, 451, 454, 454, 483, 483, 540, 540, 554, 554, 566, 566, 585, 585, 589, 589, 622, 622, 674, 674, 708, 708, 734, 734], "A": [-54, -54, -54, -54, 39, 39, 39, 39, 60, 60, 74, 74, 98, 98, 98, 98, 108, 108, 144, 144, 144, 144, 145, 145, 168, 168, 168, 168, 174, 174, 205, 205, 205, 205, 217, 217, 222, 222, 222, 222, 271, 271, 295, 295, 295, 295, 308, 308, 323, 323, 332, 332, 332, 332, 378, 378, 378, 378, 420, 420, 420, 420, 442, 442, 442, 442, 455, 455, 471, 471, 534, 534, 534, 534, 550, 550, 550, 550, 571, 571, 571, 571, 608, 608, 624, 624, 723, 723, 741, 741]}, "dispersion_cm-1": {"(ζ, 0, 0)": {"ζ = 0": [-61, -58, -36, -36, 0, 0, 0, 35, 54, 54, 58, 80, 86, 87, 110, 119, 121, 122, 125, 125, 126, 151, 152, 156, 156, 157, 157, 161, 174, 174, 203, 205, 205, 205, 206, 219, 224, 224, 240, 251, 252, 282, 291, 291, 300, 308, 308, 308, 317, 326, 326, 328, 337, 348, 372, 372, 383, 393, 398, 420, 420, 420, 426, 441, 443, 443, 451, 459, 460, 473, 518, 531, 531, 538, 538, 546, 546, 557, 557, 562, 562, 575, 608, 623, 624, 673, 724, 740, 743, 743], "ζ = 1/4*": [-83, -73, -66, -57, -45, 39, 50, 51, 61, 76, 84, 86, 92, 97, 99, 110, 112, 118, 123, 127, 133, 137, 142, 148, 148, 161, 162, 166, 172, 174, 188, 192, 199, 201, 210, 223, 228, 231, 232, 255, 255, 267, 289, 294, 301, 301, 312, 314, 320, 322, 330, 335, 338, 353, 371, 381, 384, 386, 394, 418, 422, 424, 430, 436, 438, 441, 454, 464, 467, 468, 482, 495, 536, 539, 539, 550, 558, 559, 571, 575, 583, 590, 610, 630, 651, 673, 708, 734, 735, 741], "ζ = 1/2": [-86, -72, -70, -70, -62, -55, 37, 53, 61, 70, 78, 79, 87, 96, 99, 106, 110, 117, 124, 130, 133, 133, 137, 139, 144, 158, 160, 165, 188, 190, 197, 198, 206, 210, 214, 221, 227, 229, 237, 238, 257, 257, 286, 295, 297, 301, 315, 315, 318, 321, 334, 335, 340, 357, 371, 378, 380, 387, 392, 423, 424, 425, 429, 429, 442, 444, 445, 453, 453, 454, 483, 485, 540, 542, 545, 559, 562, 574, 579, 579, 591, 592, 616, 647, 674, 675, 677, 725, 734, 735]}, "(ζ, ζ, 0)": {"ζ = 0": [-61, -58, -36, -36, 0, 0, 0, 35, 54, 54, 58, 80, 86, 87, 110, 119, 121, 122, 125, 125, 126, 151, 152, 156, 156, 157, 157, 161, 174, 174, 203, 205, 205, 205, 206, 219, 224, 224, 240, 251, 252, 282, 291, 291, 300, 308, 308, 308, 317, 326, 326, 328, 337, 348, 372, 372, 383, 393, 398, 420, 420, 420, 426, 441, 443, 443, 451, 459, 460, 473, 518, 531, 531, 538, 538, 546, 546, 557, 557, 562, 562, 575, 608, 623, 624, 673, 724, 740, 743, 743], "ζ = 1/3*": [-89, -81, -81, -64, -64, -64, 23, 27, 71, 71, 84, 84, 102, 102, 103, 111, 111, 120, 120, 127, 127, 132, 132, 138, 145, 145, 151, 151, 195, 202, 202, 202, 207, 207, 218, 226, 226, 234, 234, 238, 248, 260, 292, 292, 300, 300, 312, 316, 319, 324, 338, 338, 354, 354, 375, 382, 382, 385, 385, 421, 421, 426, 435, 435, 437, 448, 448, 452, 452, 454, 454, 454, 538, 538, 549, 549, 577, 577, 577, 582, 606, 606, 652, 652, 672, 677, 678, 678, 733, 736], "ζ = 1/2": [-86, -72, -70, -70, -62, -55, 37, 53, 61, 70, 78, 79, 87, 96, 99, 106, 110, 117, 124, 130, 133, 133, 137, 139, 144, 158, 160, 165, 188, 190, 197, 198, 206, 210, 214, 221, 227, 229, 237, 238, 257, 257, 286, 295, 297, 301, 315, 315, 318, 321, 334, 335, 340, 357, 371, 378, 380, 387, 392, 423, 424, 425, 429, 429, 442, 444, 445, 453, 453, 454, 483, 485, 540, 542, 545, 559, 562, 574, 579, 579, 591, 592, 616, 647, 674, 675, 677, 725, 734, 735]}, "(0, 0, ζ)": {"ζ = 0": [-61, -61, -36, -36, 0, 0, 0, 54, 54, 58, 80, 80, 86, 98, 110, 119, 121, 122, 122, 125, 125, 152, 156, 156, 157, 157, 161, 174, 174, 185, 203, 205, 205, 205, 205, 219, 219, 224, 224, 240, 251, 282, 291, 291, 300, 300, 308, 308, 317, 326, 326, 328, 337, 337, 372, 372, 383, 383, 420, 420, 420, 420, 441, 441, 443, 443, 451, 460, 467, 473, 531, 531, 538, 538, 546, 546, 557, 557, 562, 562, 575, 575, 607, 608, 623, 624, 722, 724, 740, 743], "ζ = 1/4*": [-59, -59, -44, -44, 24, 24, 32, 49, 49, 61, 82, 86, 86, 92, 101, 111, 111, 115, 134, 135, 135, 151, 151, 151, 162, 162, 166, 172, 172, 182, 205, 205, 205, 205, 207, 220, 220, 224, 224, 230, 260, 279, 292, 292, 298, 298, 308, 308, 320, 326, 327, 327, 335, 335, 374, 374, 382, 382, 420, 420, 420, 420, 441, 441, 442, 442, 452, 458, 469, 472, 532, 532, 537, 537, 547, 547, 554, 554, 566, 566, 574, 574, 607, 608, 624, 624, 722, 724, 740, 742], "ζ = 1/2": [-54, -54, -54, -54, 39, 39, 39, 39, 60, 60, 74, 74, 98, 98, 98, 98, 108, 108, 144, 144, 144, 144, 145, 145, 168, 168, 168, 168, 174, 174, 205, 205, 205, 205, 217, 217, 222, 222, 222, 222, 271, 271, 295, 295, 295, 295, 308, 308, 323, 323, 332, 332, 332, 332, 378, 378, 378, 378, 420, 420, 420, 420, 442, 442, 442, 442, 455, 455, 471, 471, 534, 534, 534, 534, 550, 550, 550, 550, 571, 571, 571, 571, 608, 608, 624, 624, 723, 723, 741, 741]}}, "density_of_states": {"bin_width_cm-1": 40, "percent_of_modes": [1, 5, 8, 10, 5, 9, 3, 7, 6, 5, 7, 7, 1, 5, 6, 2, 3, 1, 3], "percent_imaginary": 6.2}, "mean_frequency_cm-1": null, "zero_point_energy_meV_per_atom": null, "vibrational_entropy_J_per_K_mol_atoms": null, "isochoric_heat_capacity_J_per_K_mol_atoms": null}, "ground_state": {"method": "r²SCAN", "program": "our DFT code", "energy_above_hull_meV_per_atom": 233, "magnetic_order": "none"}, "notes_on_the_results": {"notes": ["There are imaginary modes at 4 of the 4 wavevectors that were calculated. The lowest calculated mode is 86i cm⁻¹ at M. It has 61% of its kinetic energy on O, 22% on Sr and 17% on V. O moves furthest. So the crystal would distort at 0 K, unless zero-point motion prevents it. Heat can make such a structure stable, which harmonic phonons can't show.", "The optical frequencies at Γ are without the shift of the longitudinal modes, which takes none above the highest.", "The sums over the modes don't count as values, since they need every mode to be real. With every imaginary mode, which is 6.2% of all, taken as a real one of the same size, the sums over the zone give a mean frequency of 317 cm⁻¹, a zero-point energy of 59.0 meV per atom, and at 298 K an entropy of 23.4 and a heat capacity of 19.9 J/(K·mol of atoms). The lowest gap in the spectrum runs from 357 to 371 cm⁻¹."]}, "run_times": {"this_property": ["Our DFT code, r²SCAN single point (30 atoms, 72 k-points): 28 s on 4 vCPUs (AMD EPYC).", "Our DFT code, r²SCAN single point, 70 runs: from 29 s (30 atoms, 72 k-points) to 2.8 min (60 atoms, 36 k-points) on 16 vCPUs, summing to 81 min.", "Our DFT code, r²SCAN DFPT permittivity and Born charges with their ground state (30 atoms, 50 k-points, further k-points of its own for the field's response): 27 s on 16 vCPUs (AMD EPYC).", "phonopy, phonon spectrum and thermal properties from given force constants (30 atoms): 10 s on 4 vCPUs (AMD EPYC).", "phonopy, phonon density of states from given force constants (30 atoms): 5 s on 4 vCPUs (AMD EPYC).", "phonopy, phonon dispersion from given force constants (30 atoms): 2 s on 4 vCPUs (AMD EPYC).", "Together these used 22 vCPU-hours."]}}